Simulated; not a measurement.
{"material": "Fd-3m Si(100) on Pm-3m Mg₃NF₃(100)", "family": "junctions of semiconductors and insulators", "design": {"substrate": "Mg3NF3", "film": "Si", "fit": 1}, "method": "One abrupt interface between two stoichiometric slabs in vacuum, at 0 K, with the film strained to the substrate. Indices are on the axes of each space group's standard setting. Each crystal was relaxed beforehand in r²SCAN+rVV10 in VASP. The learned potential PET-MAD ranked its faces and endings, and with D3 chose the arrangement, and but for magnetic metals and some other magnets set the film's thinning and inner displacements and each slab's far face, which DFT holds as they are. r²SCAN+rVV10 in our DFT code (PAW, 480 eV, dipole correction) relaxed up to 6 Å on each side of the interface, and the same atoms of each slab alone, for up to three pairs of endings. The values are those of the pair with the highest work of separation less the cost of its two cuts, which is the potential's less what the bare slabs gain in DFT. Band edges are those of the unstrained bulk crystals in HSE06, plus any spin–orbit shift from r²SCAN in VASP, lined up by the atoms' potentials in each slab's middle, and followed to the interface along any field there.", "check_against_measurements": {"summary": "The valence offsets were compared with published measurements on 103 pairs, whatever face was measured, and the conduction offsets on 40, many of them derived from measured gaps. They were 0.91 and 0.93 eV off (root mean square). Half of the valence offsets were within 0.38 eV, but 19 missed by over 1 eV, and the worst by 3.9 eV. Sorted afterwards, those with a face that is said to be made neutral by a partly filled plane, or with a warning of a field, did no better than predicting no change, and those with a gap of over 6 eV were about 1.2 eV off. The work and the dipole are unchecked. About a fifth of the library was added after this comparison: most of its magnets, ordered alloys and semimetals, every crystal of over 24 atoms, and those with Pr, Nd or a noble gas.", "properties": {"valence offset": {"bar": "missed, with a mean error in a change of 0.92 eV, against a bar of 0.35 and 1.76 for predicting no change", "least_change_taken_as_resolved": "0.95 eV"}, "conduction offset": {"bar": "missed, with a mean error in a change of 0.70 eV, against a bar of 0.35 and 1.42 for predicting no change", "least_change_taken_as_resolved": "0.95 eV"}}}, "known_limit": "Our DFT code often warns that a k-mesh, which is shifted off Γ, lacks the crystal's symmetry. For 107 bulk crystals with that warning, the HSE06 gaps were within 0.1 eV of VASP's. Its effect on the slabs is untested.", "warnings": ["Nothing tests how far the two crystals would react in time, or whether this interface could be grown. Other faces, endings or oxygen contents can give very different values."], "caution": "Some of these results are doubtful; see the notes after them.", "substrate": {"formula": "Mg3NF3", "space_group": "Pm-3m", "lattice_lengths_A": [4.181, 4.181, 4.181], "face": "(100)", "cells_in_the_ending": 1, "outer_planes_before_relaxing": "Mg₂NF, MgF₂ at 2.1 Å", "on_the_relaxed_bare_face": "each element's outermost atom lies at a depth of 0.0 Å for F, 0.2 Å for Mg and 0.2 Å for N", "hse06_gap_eV": 5.48, "r2scan_rvv10_gap_without_spin_orbit_coupling_eV": 4.52, "spin_orbit_coupling_included": false, "bare_ionisation_energy_eV": 6.04, "bare_electron_affinity_eV": 0.56}, "film": {"formula": "Si", "space_group": "Fd-3m", "lattice_lengths_A": [5.431, 5.431, 5.431], "face": "(100)", "cells_in_the_ending": 1, "outer_planes_before_relaxing": "Si, Si at 1.4 Å, Si at 2.7 Å", "note": "The lattice lengths are the unstrained crystal's, and the bare levels the strained film's.", "hse06_gap_eV": 1.12, "r2scan_rvv10_gap_without_spin_orbit_coupling_eV": 0.72, "spin_orbit_coupling_included": false, "bare_ionisation_energy_eV": 5.16, "bare_electron_affinity_eV": 4.04}, "fit": "5 cells of Si(100) on 4 of Mg₃NF₃(100), with [031] along [010], in 69.9 Å² and 235 atoms; the film is strained by −2.6% and −2.6% in the plane and +2.3% along its normal", "values": {"valence_offset_eV": 3.03, "conduction_offset_eV": -1.33, "work_of_separation_J_per_m2": 1.07, "shortest_distance_across_A": 1.84, "interface_dipole_eV": 2.15, "alignment": "straddling (type I), with the lower conduction edge in Si and the higher valence edge in Si"}, "standard_errors": {}, "definitions": {"valence_offset_eV": "The film's valence edge less the substrate's.", "conduction_offset_eV": "The film's conduction edge less the substrate's.", "work_of_separation_J_per_m2": "The energy to part the interface into two relaxed slabs, with the film still strained.", "shortest_distance_across_A": "The shortest distance between an atom of the substrate and one of the film.", "interface_dipole_eV": "How far joining raises the film's levels against the substrate's, from where a common vacuum level puts them."}, "search": ["the learned potential PET-MAD, with D3's dispersion, relaxed 32 placings of 2 pairs of endings, and has a work of separation of 1.15 J/m² for this one", "Mg₃NF₃ ends, before relaxing and in one cell of its face, in Mg₂NF, MgF₂ at 2.1 Å", "Si ends, before relaxing and in one cell of its face, in Si, Si at 1.4 Å, Si at 2.7 Å", "the far face of Si, away from the interface, is capped with hydrogen, which the count of atoms includes"], "other_endings": ["in the same DFT with Mg₃NF₃ ending in MgF₂, Mg₂NF at 2.1 Å, which ranks 0.58 J/m² behind: valence offset +1.57 eV, conduction offset −2.79 eV, dipole +1.42 eV and work of separation 0.49 J/m², with a bare ionisation energy of 5.31 eV for Mg₃NF₃ and Si–F nearest across (its joined cell's furthest atom, of F, moved 1.56 Å; less sure, for states deep in a bare slab's gap, a rearranged joined cell, a rearranged bare slab and the start of a reaction or of mixing)"], "bonding": "shortest distance across 1.84 Å (Si–N, the film's atom first); contacts within 1.17 times their covalent radii and 0.7 Å of both atoms' shortest: Si–N 2.9 per nm² at 1.84 Å, Si–Mg 5.7 per nm² at 2.66–2.94 Å", "structure": {"cell_A": [[8.362, 0.0, 0.0], [0.0, 8.362, 0.0], [0.0, 0.0, 60.48]], "symbols": "Mg F F Mg Mg N F Mg F F Mg Mg N F Mg F F Mg Mg N F Mg F F Mg Mg N F Mg F F Mg Mg N F Mg F F Mg Mg N F Mg F F Mg Mg N F Mg F F Mg Mg N F Mg F F Mg Mg N F Mg F F Mg Mg N F Mg F F Mg Mg N F Mg F F Mg Mg N F Mg F F Mg Mg N F Mg F F Mg Mg N F Mg F F Mg Mg N F Mg F F Mg Mg N F Mg F F Mg Mg N F Mg F F Mg Mg N F Mg F F Mg Mg N F Mg F F Mg Mg N F Si Si Si Si Si Si Si Si Si Si Si Si Si Si Si Si Si H H Si Si Si Si Si Si Si Si Si Si Si Si Si Si Si Si Si H H Si Si Si Si Si Si Si Si Si Si Si Si Si Si Si Si Si H H Si Si Si Si Si Si Si Si Si Si Si Si Si Si Si Si Si H H Si Si Si Si Si Si Si Si Si Si Si Si Si Si Si Si Si H H", "substrate_atoms": 140, "positions_from_the_learned_potential_A": [[2.09, 2.09, 7.94], [2.08, 8.36, 7.88], [8.36, 2.09, 7.88], [8.36, 2.09, 9.97], [2.09, 8.36, 9.97], [2.09, 2.09, 10.0], [8.36, 8.36, 10.01], [2.09, 2.09, 12.09], [2.09, 8.36, 12.09], [8.36, 2.09, 12.09], [0.0, 2.09, 14.19], [2.09, 0.0, 14.19], [2.09, 2.09, 14.19], [0.0, 0.0, 14.19], [2.09, 2.09, 16.28], [2.09, 0.0, 16.28], [0.0, 2.09, 16.28], [0.0, 2.09, 18.37], [2.09, 0.0, 18.37], [2.09, 2.09, 18.37], [0.0, 0.0, 18.37], [2.09, 2.09, 20.46], [2.09, 0.0, 20.46], [0.0, 2.09, 20.46], [0.0, 2.09, 22.55], [2.09, 0.0, 22.56], [2.09, 2.09, 22.56], [8.35, 0.0, 22.57], [2.07, 2.12, 24.64], [2.1, 0.01, 24.61], [8.26, 2.09, 24.73], [0.11, 2.13, 26.88], [2.08, 8.36, 26.72], [2.13, 2.1, 26.67], [8.25, 0.08, 26.63], [2.09, 6.27, 7.94], [2.08, 4.18, 7.88], [8.36, 6.27, 7.88], [8.36, 6.27, 9.97], [2.09, 4.18, 9.97], [2.09, 6.27, 10.0], [8.36, 4.18, 10.01], [2.09, 6.27, 12.09], [2.09, 4.18, 12.09], [8.36, 6.27, 12.09], [0.0, 6.27, 14.19], [2.09, 4.18, 14.19], [2.09, 6.27, 14.19], [0.0, 4.18, 14.19], [2.09, 6.27, 16.28], [2.09, 4.18, 16.28], [0.0, 6.27, 16.28], [0.0, 6.27, 18.37], [2.09, 4.18, 18.37], [2.09, 6.27, 18.37], [0.0, 4.18, 18.37], [2.09, 6.27, 20.46], [2.09, 4.18, 20.46], [0.0, 6.27, 20.46], [0.0, 6.28, 22.55], [2.09, 4.18, 22.55], [2.1, 6.27, 22.56], [8.35, 4.19, 22.57], [2.09, 6.24, 24.63], [2.09, 4.17, 24.58], [8.26, 6.32, 24.68], [0.1, 6.31, 26.81], [2.09, 4.19, 26.86], [2.08, 6.26, 26.64], [8.27, 4.23, 26.5], [6.27, 2.09, 7.94], [6.27, 8.36, 7.88], [4.18, 2.09, 7.88], [4.18, 2.09, 9.97], [6.27, 8.36, 9.97], [6.27, 2.09, 10.0], [4.18, 8.36, 10.01], [6.27, 2.09, 12.09], [6.27, 8.36, 12.09], [4.18, 2.09, 12.09], [4.18, 2.09, 14.19], [6.27, 0.0, 14.19], [6.27, 2.09, 14.19], [4.18, 0.0, 14.19], [6.27, 2.09, 16.28], [6.27, 0.0, 16.28], [4.18, 2.09, 16.28], [4.18, 2.09, 18.37], [6.27, 0.0, 18.37], [6.27, 2.09, 18.37], [4.18, 0.0, 18.37], [6.27, 2.09, 20.46], [6.27, 0.0, 20.46], [4.18, 2.09, 20.46], [4.18, 2.09, 22.55], [6.27, 0.0, 22.51], [6.28, 2.09, 22.56], [4.19, 0.0, 22.56], [6.28, 2.07, 24.62], [6.23, 0.01, 24.84], [4.29, 2.04, 24.69], [4.11, 2.11, 26.76], [6.27, 0.02, 26.91], [6.18, 2.1, 27.16], [4.25, 8.32, 26.87], [6.27, 6.27, 7.94], [6.27, 4.18, 7.88], [4.18, 6.27, 7.88], [4.18, 6.27, 9.97], [6.27, 4.18, 9.97], [6.27, 6.27, 10.0], [4.18, 4.18, 10.01], [6.27, 6.27, 12.09], [6.27, 4.18, 12.09], [4.18, 6.27, 12.09], [4.18, 6.27, 14.19], [6.27, 4.18, 14.19], [6.27, 6.27, 14.19], [4.18, 4.18, 14.19], [6.27, 6.27, 16.28], [6.27, 4.18, 16.28], [4.18, 6.27, 16.28], [4.18, 6.27, 18.37], [6.27, 4.18, 18.37], [6.27, 6.27, 18.37], [4.18, 4.18, 18.37], [6.27, 6.27, 20.46], [6.27, 4.18, 20.46], [4.18, 6.27, 20.46], [4.18, 6.28, 22.55], [6.27, 4.18, 22.54], [6.27, 6.28, 22.56], [4.2, 4.18, 22.58], [6.28, 6.31, 24.62], [6.28, 4.18, 24.75], [4.3, 6.3, 24.74], [4.08, 6.23, 26.86], [6.29, 4.2, 26.8], [6.38, 6.29, 27.15], [4.3, 4.15, 26.49], [0.27, 3.66, 51.21], [2.09, 4.2, 49.89], [1.25, 5.87, 48.51], [7.93, 5.06, 47.12], [0.4, 3.38, 45.74], [2.08, 4.22, 44.35], [1.24, 5.89, 42.96], [7.93, 5.06, 41.57], [0.4, 3.38, 40.18], [2.08, 4.22, 38.79], [1.24, 5.89, 37.4], [7.93, 5.06, 36.01], [0.4, 3.38, 34.62], [2.08, 4.22, 33.21], [1.18, 5.88, 31.81], [7.81, 5.1, 30.4], [0.07, 3.15, 29.35], [0.5, 3.2, 52.6], [7.97, 4.98, 51.4], [1.94, 0.31, 51.21], [3.76, 0.85, 49.89], [2.93, 2.52, 48.51], [1.24, 1.71, 47.12], [2.08, 0.04, 45.74], [3.75, 0.88, 44.35], [2.91, 2.55, 42.96], [1.24, 1.71, 41.57], [2.08, 0.04, 40.18], [3.75, 0.88, 38.79], [2.91, 2.55, 37.4], [1.24, 1.71, 36.01], [2.08, 0.04, 34.62], [3.76, 0.91, 33.26], [3.01, 2.57, 31.83], [1.27, 1.67, 30.62], [1.54, 8.16, 29.36], [2.18, 8.22, 52.6], [1.28, 1.63, 51.4], [5.29, 1.99, 51.21], [7.11, 2.52, 49.89], [6.27, 4.2, 48.51], [4.58, 3.39, 47.12], [5.42, 1.71, 45.74], [7.09, 2.55, 44.35], [6.26, 4.22, 42.96], [4.58, 3.38, 41.57], [5.42, 1.71, 40.18], [7.09, 2.55, 38.79], [6.26, 4.22, 37.4], [4.58, 3.38, 36.01], [5.42, 1.71, 34.62], [7.1, 2.51, 33.24], [6.27, 4.23, 31.91], [4.73, 3.35, 30.4], [6.3, 2.13, 28.98], [5.52, 1.53, 52.6], [4.62, 3.3, 51.4], [6.96, 7.0, 51.21], [0.42, 7.54, 49.89], [7.94, 0.85, 48.51], [6.26, 0.04, 47.12], [7.09, 6.73, 45.74], [0.4, 7.57, 44.35], [7.93, 0.88, 42.96], [6.26, 0.04, 41.57], [7.09, 6.73, 40.18], [0.4, 7.57, 38.79], [7.93, 0.88, 37.4], [6.26, 0.04, 36.01], [7.09, 6.73, 34.62], [0.39, 7.53, 33.25], [7.88, 0.78, 31.84], [6.29, 0.02, 30.21], [6.24, 6.28, 28.97], [7.19, 6.55, 52.6], [6.3, 8.32, 51.4], [3.61, 5.33, 51.21], [5.44, 5.87, 49.89], [4.6, 7.54, 48.51], [2.91, 6.73, 47.12], [3.75, 5.06, 45.74], [5.42, 5.89, 44.35], [4.58, 7.57, 42.96], [2.91, 6.73, 41.57], [3.75, 5.06, 40.18], [5.42, 5.89, 38.79], [4.58, 7.57, 37.4], [2.91, 6.73, 36.01], [3.75, 5.06, 34.62], [5.41, 5.94, 33.22], [4.64, 7.69, 31.82], [2.92, 6.8, 30.59], [4.08, 5.28, 29.33], [3.85, 4.87, 52.6], [2.95, 6.65, 51.4]], "relaxed_positions_A": [[2.09, 2.09, 7.94], [2.08, 8.36, 7.88], [8.36, 2.09, 7.88], [8.36, 2.09, 9.97], [2.09, 8.36, 9.97], [2.09, 2.09, 10.0], [8.36, 8.36, 10.01], [2.09, 2.09, 12.09], [2.09, 8.36, 12.09], [8.36, 2.09, 12.09], [0.0, 2.09, 14.19], [2.09, 0.0, 14.19], [2.09, 2.09, 14.19], [0.0, 0.0, 14.19], [2.09, 2.09, 16.28], [2.09, 0.0, 16.28], [0.0, 2.09, 16.28], [0.0, 2.09, 18.37], [2.09, 0.0, 18.37], [2.09, 2.09, 18.37], [0.0, 0.0, 18.37], [2.09, 2.09, 20.46], [2.09, 0.0, 20.46], [0.0, 2.09, 20.46], [0.01, 2.1, 22.56], [2.09, 0.01, 22.59], [2.09, 2.09, 22.55], [8.35, 0.01, 22.57], [2.09, 2.19, 24.66], [2.11, 0.03, 24.62], [8.27, 2.11, 24.71], [0.12, 2.16, 26.86], [2.1, 8.38, 26.69], [2.13, 2.12, 26.69], [8.26, 0.09, 26.62], [2.09, 6.27, 7.94], [2.08, 4.18, 7.88], [8.36, 6.27, 7.88], [8.36, 6.27, 9.97], [2.09, 4.18, 9.97], [2.09, 6.27, 10.0], [8.36, 4.18, 10.01], [2.09, 6.27, 12.09], [2.09, 4.18, 12.09], [8.36, 6.27, 12.09], [0.0, 6.27, 14.19], [2.09, 4.18, 14.19], [2.09, 6.27, 14.19], [0.0, 4.18, 14.19], [2.09, 6.27, 16.28], [2.09, 4.18, 16.28], [0.0, 6.27, 16.28], [0.0, 6.27, 18.37], [2.09, 4.18, 18.37], [2.09, 6.27, 18.37], [0.0, 4.18, 18.37], [2.09, 6.27, 20.46], [2.09, 4.18, 20.46], [0.0, 6.27, 20.46], [0.0, 6.28, 22.56], [2.09, 4.19, 22.53], [2.09, 6.28, 22.55], [8.35, 4.19, 22.54], [2.06, 6.19, 24.65], [2.09, 4.19, 24.51], [8.27, 6.33, 24.68], [0.1, 6.34, 26.88], [2.08, 4.21, 27.24], [2.07, 6.28, 26.66], [8.26, 4.26, 26.52], [6.27, 2.09, 7.94], [6.27, 8.36, 7.88], [4.18, 2.09, 7.88], [4.18, 2.09, 9.97], [6.27, 8.36, 9.97], [6.27, 2.09, 10.0], [4.18, 8.36, 10.01], [6.27, 2.09, 12.09], [6.27, 8.36, 12.09], [4.18, 2.09, 12.09], [4.18, 2.09, 14.19], [6.27, 0.0, 14.19], [6.27, 2.09, 14.19], [4.18, 0.0, 14.19], [6.27, 2.09, 16.28], [6.27, 0.0, 16.28], [4.18, 2.09, 16.28], [4.18, 2.09, 18.37], [6.27, 0.0, 18.37], [6.27, 2.09, 18.37], [4.18, 0.0, 18.37], [6.27, 2.09, 20.46], [6.27, 0.0, 20.46], [4.18, 2.09, 20.46], [4.18, 2.09, 22.57], [6.27, 0.0, 22.54], [6.28, 2.09, 22.57], [4.2, 0.0, 22.56], [6.28, 2.08, 24.65], [6.23, 0.01, 24.82], [4.28, 2.05, 24.68], [4.11, 2.14, 26.77], [6.27, 0.01, 26.9], [6.2, 2.1, 27.1], [4.24, 8.34, 26.88], [6.27, 6.27, 7.94], [6.27, 4.18, 7.88], [4.18, 6.27, 7.88], [4.18, 6.27, 9.97], [6.27, 4.18, 9.97], [6.27, 6.27, 10.0], [4.18, 4.18, 10.01], [6.27, 6.27, 12.09], [6.27, 4.18, 12.09], [4.18, 6.27, 12.09], [4.18, 6.27, 14.19], [6.27, 4.18, 14.19], [6.27, 6.27, 14.19], [4.18, 4.18, 14.19], [6.27, 6.27, 16.28], [6.27, 4.18, 16.28], [4.18, 6.27, 16.28], [4.18, 6.27, 18.37], [6.27, 4.18, 18.37], [6.27, 6.27, 18.37], [4.18, 4.18, 18.37], [6.27, 6.27, 20.46], [6.27, 4.18, 20.46], [4.18, 6.27, 20.46], [4.18, 6.28, 22.58], [6.28, 4.19, 22.56], [6.27, 6.28, 22.57], [4.2, 4.19, 22.55], [6.29, 6.3, 24.65], [6.31, 4.19, 24.72], [4.3, 6.31, 24.72], [4.08, 6.21, 26.82], [6.3, 4.2, 26.8], [6.35, 6.3, 27.11], [4.35, 4.15, 26.43], [0.29, 3.6, 51.17], [2.11, 4.14, 49.85], [1.28, 5.81, 48.46], [7.95, 5.0, 47.08], [0.43, 3.33, 45.69], [2.1, 4.17, 44.3], [1.26, 5.84, 42.91], [7.95, 5.0, 41.53], [0.43, 3.33, 40.14], [2.1, 4.17, 38.75], [1.26, 5.84, 37.36], [7.95, 5.0, 35.97], [0.43, 3.33, 34.58], [2.1, 4.14, 33.16], [1.18, 5.81, 31.81], [7.78, 5.08, 30.38], [0.1, 3.15, 29.34], [0.53, 3.15, 52.56], [7.99, 4.92, 51.36], [1.96, 0.26, 51.17], [3.79, 0.8, 49.85], [2.95, 2.47, 48.46], [1.26, 1.66, 47.08], [2.1, -0.02, 45.69], [3.77, 0.82, 44.3], [2.93, 2.49, 42.91], [1.26, 1.66, 41.53], [2.1, -0.02, 40.14], [3.77, 0.82, 38.75], [2.93, 2.49, 37.36], [1.26, 1.66, 35.97], [2.1, -0.02, 34.58], [3.78, 0.85, 33.23], [3.03, 2.49, 31.78], [1.35, 1.6, 30.49], [1.3, 7.93, 29.43], [2.2, 8.16, 52.56], [1.3, 1.58, 51.36], [5.31, 1.93, 51.17], [7.13, 2.47, 49.85], [6.29, 4.14, 48.46], [4.61, 3.33, 47.08], [5.44, 1.66, 45.69], [7.12, 2.49, 44.3], [6.28, 4.17, 42.91], [4.61, 3.33, 41.53], [5.44, 1.66, 40.14], [7.12, 2.49, 38.75], [6.28, 4.17, 37.36], [4.61, 3.33, 35.97], [5.44, 1.66, 34.58], [7.14, 2.45, 33.18], [6.27, 4.17, 31.89], [4.76, 3.29, 30.38], [6.33, 2.1, 28.93], [5.54, 1.47, 52.56], [4.65, 3.25, 51.36], [6.98, 6.95, 51.17], [0.44, 7.49, 49.85], [7.97, 0.8, 48.46], [6.28, -0.01, 47.08], [7.12, 6.67, 45.69], [0.43, 7.51, 44.3], [7.95, 0.82, 42.91], [6.28, -0.02, 41.53], [7.12, 6.67, 40.14], [0.43, 7.51, 38.75], [7.95, 0.82, 37.36], [6.28, -0.02, 35.97], [7.12, 6.67, 34.58], [0.42, 7.48, 33.21], [7.93, 0.7, 31.75], [6.26, -0.03, 30.16], [6.16, 6.23, 28.93], [7.22, 6.49, 52.56], [6.32, 8.27, 51.36], [3.64, 5.28, 51.17], [5.46, 5.81, 49.85], [4.62, 7.49, 48.46], [2.93, 6.68, 47.08], [3.77, 5.0, 45.69], [5.44, 5.84, 44.3], [4.61, 7.51, 42.91], [2.93, 6.67, 41.53], [3.77, 5.0, 40.14], [5.44, 5.84, 38.75], [4.61, 7.51, 37.36], [2.93, 6.67, 35.97], [3.77, 5.0, 34.58], [5.42, 5.9, 33.18], [4.62, 7.64, 31.78], [2.91, 6.72, 30.56], [4.0, 5.15, 29.27], [3.87, 4.82, 52.56], [2.97, 6.59, 51.36]], "largest_force_eV_per_A": 0.043}, "notes_on_the_results": {"warnings": ["Alone, the slab of Si has states deep in its gap, as a face that isn't fully reconstructed does. Its bare levels, the dipole and the work may therefore be far from a real surface's, and so may the line-up where the crystals hardly bond.", "Alone, the slab of Si has rearranged, moving an atom of Si by 1.2 Å. Its bare levels are that slab's, and the work is measured against it."]}, "run_times": ["structure search with the learned potential PET-MAD and D3 (235 atoms): 594 s on 16 vCPUs (AMD EPYC).", "r²SCAN+rVV10 potentials and edges of a bulk crystal in our DFT code, 2 runs (2 to 7 atoms): 5 to 17 s each on 16 vCPUs (Intel Xeon).", "HSE06 band edges of a bulk crystal in our DFT code, 2 runs (2 to 7 atoms): 4 to 6 s each on 16 vCPUs (Intel Xeon).", "r²SCAN+rVV10 relaxation of a slab in our DFT code, 5 runs (95 to 235 atoms): 86 to 763 s each on 16 vCPUs (AMD EPYC, Intel Xeon).", "r²SCAN+rVV10 single point of a slab in our DFT code, 5 runs (95 to 235 atoms): 84 to 538 s each on 16 vCPUs (AMD EPYC, Intel Xeon)."]}